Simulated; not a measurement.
{"what": "One Ar atom of 50 eV hits bare monoclinic HfO₂(-111), at 75° from the normal, as an ion from a plasma would", "aimed_at": "point 1 of an evenly scattered sequence, travelling at 198° from the x axis", "series": "Other records change one of the energy, the projectile, the angle, the aim and the surface.", "method": "Born–Oppenheimer dynamics on r²SCAN forces from plane-wave PAW DFT in VASP, at a cutoff of 400 eV, with the PAW files O_GW_new, Hf_sv_GW and Ar_GW, the Γ point, Gaussian smearing of 0.08 eV and no dipole correction. Our script moved the atoms by velocity Verlet, with a varying time step. The slab was relaxed in r²SCAN, to forces of 0.03 eV/Å, and starts at rest, with no thermal or zero-point motion. The Ar arrives as a neutral atom with 50 eV far from the surface, and stands for an ion that has been neutralised on its way in. The atoms at the slab's back are on weak springs, with friction and a mass of at least 16 daltons, so that they take up the shock as a deep solid would. Atoms over 4.6 Å to the side of the first contact have a weaker friction, which takes up what would have spread sideways, unless the projectile has touched them or they're off their sites. Spin-polarised states are tried as atoms come loose. They're also tried every 70 steps while a bond is broken. If a trial's state is lower, and the atom or group that gains the moment is loose, that gets the difference back as motion, having been pulled back by too high a state. Otherwise the difference is lost. Whatever comes clear of the slab is taken out of the cell, and its energy is corrected for the rest of its way by calculating it and the slab apart. The run ends 60 fs after the last atom had 1 eV or was on its way out, or at a limit of time or steps. It goes on for up to 510 fs after the hardest collision while a halogen, or a projectile heavier than He, is driven in and most of the energy is potential, since it may then rebound. If a bond has changed, an atom other than H is over 2 Å from its place, or the slab has gained or lost an atom, it's then relaxed with its back held, which is a sudden quench.", "surface": "The slab was cut from the bulk crystal, with 3 trilayers, of which the lowest is held. Its back is bare and relaxed. For this impact it was thickened by 3.2 Å of its crystal. The cell is Hf₄₈O₉₆, over 131 Å², and 12.0 Å thick. Here only 27 atoms count as its back, and the rest are free.", "known_errors": "This is one trajectory, and no yield or mean. The first collision changes smoothly with the aim and the energy, but what leaves and what damage stays can change wholly with a shift of a few tenths of an Å, as a real surface's vibrations would bring. The surface is undamaged, where one under a plasma is soon disordered. The electrons stay in their ground state, so an ion's neutralisation energy and any heating of the electrons are left out. Along the part of its path that lies no more than 1 Å outside the slab, Lindhard and Scharff's formula puts the projectile's loss to them at 1.3 eV (3% of its energy), which is only a rough guide for so slow an atom, and ignores the slab's gap, which should lessen it. The usual cells' sizes and frictions were tested with the learned potential NEP89 and a ZBL repulsion, on 780 impacts of Ar at 25 to 75 eV on 13 surfaces, against cells of about 800 to 1,500 atoms, which for the amorphous ones were wider but no deeper. The projectile's fate was the same in 97%, and the energy that it kept differed by a mean 0.4% of the impact's. Where either cell lost an atom off its top, both lost as many in about 70%. The counts of broken bonds differed by 28% of their mean. This sort of impact hasn't been checked against measurements.", "depths": "Depths count down from the host's top, which is the highest atom of its own elements in the slab at rest, outside any loose molecule, and are negative above that. Bonds are judged by distance.", "first_atoms_near_the_line_of_flight_in_r²SCAN": [{"atom": "O", "depth_Å": 0.0, "off_the_line_by_Å": 0.52, "bonded_to": "2 Hf", "its_shortest_bond_Å": 1.97, "Bader_charge_e": -1.19}, {"atom": "Hf", "depth_Å": 0.9, "off_the_line_by_Å": 1.84, "bonded_to": "6 O", "its_shortest_bond_Å": 1.97, "Bader_charge_e": 2.62}, {"atom": "O", "depth_Å": 0.56, "off_the_line_by_Å": 0.29, "bonded_to": "3 Hf", "its_shortest_bond_Å": 2.11, "Bader_charge_e": -1.35}, {"atom": "Hf", "depth_Å": 1.48, "off_the_line_by_Å": 1.29, "bonded_to": "6 O", "its_shortest_bond_Å": 2.05, "Bader_charge_e": 2.61}], "outcome_in_r²SCAN": "The Ar is reflected, and keeps 21.63 eV (43.3% of its energy). Nothing else leaves within 294 fs. Once relaxed, atoms of the slab that have moved by over 1 Å: 2 O (the deepest began 1.2 Å beneath the host's top), of which 2 took a like atom's place. The furthest move is 2.79 Å. Bonds between its remaining atoms that are broken: 3 Hf–O. New ones: 3 Hf–O (1.97 to 2.14 Å). That is only a rearrangement, within 0.2 eV of the untouched slab's energy.", "the_trajectory_in_r²SCAN": {"fs": 294, "steps": 186, "the_projectile's_greatest_depth_Å": -0.9, "its_closest_approaches_Å": {"Hf": 2.51, "O": 1.45}, "what_came_clear": [{"what": "Ar", "through": "the top", "clear_after_fs": 118, "kinetic_energy_far_away_eV": 21.63, "degrees_from_the_normal": 62, "turned_by_degrees": 43, "cost_of_the_rest_of_its_way_when_taken_out_eV": 0.02}], "greatest_kinetic_energy_of_one_of_the_slab's_atoms_eV": {"O": {"in_the_trajectory": 15.99, "from_a_head-on_collision_of_two_free_atoms": 40.84}, "Hf": {"in_the_trajectory": 2.12, "from_a_head-on_collision_of_two_free_atoms": 29.89}}, "where_the_energy_is_at_the_end_eV": {"the_motion_of_all_that_left": 21.63, "the_motion_of_all_that_stayed": 11.45, "potential_energy": 9.13, "taken_up_by_friction": 8.32, "lost_by_the_total's_error": -0.53}, "some_steps": {"columns": ["fs", "the projectile's depth, Å", "its kinetic energy, eV", "its nearest atom, Å", "the slab's kinetic energy, eV", "the potential energy, eV"], "rows": [[0.8, -2.93, 50.02, "O 3.41", 0.0, -0.02], [5.0, -2.76, 50.03, "O 3.40", 0.0, -0.03], [9.2, -2.59, 50.04, "O 3.22", 0.0, -0.03], [13.4, -2.42, 50.02, "O 3.01", 0.0, 0.0], [17.6, -2.25, 50.01, "O 2.92", 0.0, 0.01], [21.7, -2.08, 50.04, "O 2.98", 0.0, -0.01], [25.9, -1.92, 50.08, "O 3.18", 0.0, -0.05], [30.1, -1.75, 50.07, "O 2.91", 0.0, -0.02], [46.9, -1.13, 48.46, "O 2.29", 0.16, 1.5], [57.9, -0.9, 28.26, "O 1.46", 7.7, 14.16], [61.3, -0.93, 22.65, "O 1.63", 12.15, 15.3], [86.9, -1.91, 21.05, "O 2.61", 17.52, 10.99], [112.5, -3.09, 21.66, "O 3.27", 11.23, 15.94], [152.7, null, null, null, 12.2, 13.65], [276.3, null, null, null, 11.51, 9.82]]}}, "the_hardest_collision": {"about": "The step with the greatest force on the projectile, before anything had left. Its potential energy counts from the slab at rest and the projectile far away, and is a single point in each method on r²SCAN's structures.", "fs": 57.9, "depth_Å": -0.9, "nearest_atom": "O", "distance_Å": 1.46, "r²SCAN_force_eV_per_Å": 31.4, "the_projectile's_kinetic_energy_eV": 28.26, "potential_energy_eV": {"r²SCAN": 14.16, "r²SCAN+rVV10": 13.99, "PBEsol": 13.37, "RPBE": 14.64}, "the_methods'_spread": "1.27 eV, which is 3% of the impact's energy"}, "afterwards": {"about": "The slab was relaxed in r²SCAN to forces of 0.06 eV/Å, which can leave a few tenths of an eV of strain. The lasting energy is that of this slab, and of each atom or group that was taken out, relaxed and at rest, over the untouched slab's and the free projectile's. The other methods' are single points on r²SCAN's structures. Each atom's places are those of its periodic image that began nearest the first contact, which needn't be the one that was pushed.", "lasting_energy_eV (negative is downhill)": {"r²SCAN": -0.01, "r²SCAN+rVV10": -0.01, "PBEsol": -0.02, "RPBE": -0.03}, "methods_on_its_sign": "too near zero to tell", "the_furthest_moves_of_over_1_Å": ["O from -5.43 -1.54 0.00 to -5.58 -4.06 -1.17", "O from -5.54 -4.02 -1.17 to -5.47 -1.58 0.00"]}, "starting_structure": {"about": "36 atoms at and beneath the first contact, relaxed in r²SCAN. All places are in Cartesian Å, with x and y from the aim, and z from the host's top. The line of flight crosses x = y = 0 at z = 2.00.", "cell": [[11.87, 0.0, 0.0], [-4.945, 11.033, 0.0], [0.0, 0.0, 26.0]], "r²SCAN_gap_on_these_k-points_eV": 4.42, "atoms": ["O 0.83 2.14 0.00", "O 0.17 -5.21 0.00", "O -5.43 -1.54 0.00", "O -2.49 -2.45 -0.44", "O 3.78 1.22 -0.44", "O -1.83 4.90 -0.44", "O -1.90 1.15 -0.56", "O 3.71 -2.53 -0.56", "Hf -0.69 3.01 -0.90", "Hf -1.35 -4.34 -0.90", "O -0.06 -2.66 -0.96", "O 0.60 4.69 -0.96", "O 0.72 -0.34 -1.17", "Hf -1.30 -0.92 -1.18", "Hf 1.92 1.33 -1.43", "Hf -4.34 -2.35 -1.43", "Hf 1.85 -2.13 -1.48", "Hf -3.76 1.55 -1.48", "O -3.33 -0.46 -1.97", "O 2.93 3.22 -1.97", "O 2.27 -4.14 -1.97", "O 3.08 -0.56 -2.18", "O -2.53 3.12 -2.18", "O -3.19 -4.23 -2.18", "O 0.24 2.26 -2.50", "O -1.24 -1.28 -3.14", "O 1.46 -2.20 -3.54", "O -4.14 1.48 -3.54", "O 2.26 1.37 -3.76", "O -4.00 -2.31 -3.76", "Hf -2.99 -0.39 -4.08", "O -1.72 1.22 -4.22", "Hf 2.77 -0.61 -4.30", "Hf 0.22 1.81 -4.49", "Hf -0.30 -2.14 -4.77", "O 0.70 -0.19 -5.07"]}, "run_times": ["r²SCAN relaxation in VASP (144 atoms): 2,528 s on 32 vCPUs (Intel Xeon).", "single points of a free atom or molecule in VASP, in several spin states (r²SCAN) (1 atoms): 32 s on 16 vCPUs (AMD EPYC).", "a leg of a r²SCAN trajectory in VASP, 3 runs (145 atoms): 5,531 to 7,386 s each on 32 vCPUs (AMD EPYC).", "r²SCAN relaxation in VASP, after an impact (144 atoms): 1,359 s on 32 vCPUs (AMD EPYC).", "single points in VASP (r²SCAN, r²SCAN+rVV10, PBEsol, RPBE), 3 runs (144 to 145 atoms): 428 to 798 s each on 32 vCPUs (AMD EPYC, Intel Xeon).", "single points of a free atom or molecule in VASP, in several spin states (r²SCAN, r²SCAN+rVV10, PBEsol, RPBE) (1 atoms): 54 s on 16 vCPUs (AMD EPYC).", "r²SCAN single point in VASP, with Bader's charges by critic2 (144 atoms): 340 s on 32 vCPUs (Intel Xeon)."]}